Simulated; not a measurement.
{"formula": "TiNi6Al6", "space_group": "Immm", "property": "Bader charges", "method": {"name": "r²SCAN, with Bader's analysis of the density", "program": "our DFT code", "known_error": "In our tests on over 100 crystals, our DFT code's and VASP's mean charges of an element differed by 0.01 e in the median, and by about 0.3 e at most, in perchlorates, where our DFT code's match a calculation with all the electrons."}, "notes": ["Sites are numbered by element in the order of the structure's list, and are given only where an element's atoms differ by 0.05 e or more.", "A Bader charge is not an oxidation state: in a salt it's usually smaller, and in an alloy it also counts how the atoms share the space.", "Our own script averages the atoms' charges, and gives any maximum of the density on a bond between two like atoms of a non-metal or metalloid to those atoms.", "Electrons between the atoms, as in an electride, count as an atom's unless the density has a maximum there.", "The remaining notes are on the crystal's structure and ground state.", "r²SCAN can give a metal moments that are too large, or that the real one lacks, and can choose the wrong order."], "structure": {"cell": {"a": 4.844, "b": 8.101, "c": 8.411}, "sites": [["Ti", "2a", 0, 0, 0], ["Ni", "4h", 0, 0.2622, 0.5], ["Ni", "8k", 0.25, 0.25, 0.25], ["Al", "4g", 0, 0.33, 0], ["Al", "4i", 0, 0, 0.3411], ["Al", "4j", 0.5, 0, 0.1787]], "relaxed_in": "r²SCAN", "starting_structure": "a guess, made by putting other elements into a structure that a learned potential had relaxed, and scaling its cell"}, "values": {"mean_charges_e": {"Ti": 1.23, "Ni": -1.69, "Al": 1.48}, "charges_of_unlike_sites_e": {"Ni1": -1.63, "Ni2": -1.72, "Al1": 1.3, "Al2": 1.58, "Al3": 1.57}, "mean_basin_volumes_Å3": {"Ti": 11.6, "Ni": 17.4, "Al": 8.2}}, "ground_state": {"method": "r²SCAN", "program": "our DFT code", "energy_above_hull_meV_per_atom": 95, "magnetic_order": "ferromagnetic"}, "run_times": {"this_property": ["Our DFT code, r²SCAN single point with Bader charges (13 atoms, 768 k-points, spin-polarised): 58 s on 16 vCPUs (AMD EPYC)."]}}